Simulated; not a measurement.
{"formula": "Ra2PtThO6", "space_group": "Fm-3m", "property": "Bader charges", "method": {"name": "r²SCAN, with Bader's analysis of the density", "program": "our DFT code", "known_error": "In our tests on over 100 crystals, our DFT code's and VASP's mean charges of an element differed by 0.01 e in the median, and by about 0.3 e at most, in perchlorates, where our DFT code's match a calculation with all the electrons."}, "notes": ["A Bader charge is not an oxidation state: in a salt it's usually smaller, and in an alloy it also counts how the atoms share the space.", "Our own script averages the atoms' charges, and gives any maximum of the density on a bond between two like atoms of a non-metal or metalloid to those atoms.", "The values leave out spin–orbit coupling.", "The remaining notes are on the crystal's structure and ground state.", "Nearly all the compounds of Ra from which the hull is built are copies of like elements' compounds, so a missing competing phase is likelier than usual.", "In our tests on compounds of Rh, Ir, Pd, Pt or Au with oxygen or a halogen, the gap in r²SCAN was typically 30 to 50% narrower than HSE06's, which may itself be too wide.", "With spin–orbit coupling a gap in r²SCAN is usually too narrow, so it needn't be nearer the real one than the gap without."], "values": {"mean_charges_e": {"Ra": 1.61, "Pt": 1.6, "Th": 2.63, "O": -1.24}, "mean_basin_volumes_Å3": {"Ra": 25.7, "Pt": 12.4, "Th": 16.8, "O": 13.2}}, "structure": {"cell": {"a": 8.614}, "sites": [["Ra", "8c", 0.25, 0.25, 0.25], ["Pt", "4a", 0, 0, 0], ["Th", "4b", 0.5, 0.5, 0.5], ["O", "24e", 0.2361, 0, 0]], "relaxed_in": "r²SCAN", "starting_structure": "a guess, made by putting other elements into another crystal's structure, with its cell estimated from like compounds, by learned potentials and a fit to DFT's volumes"}, "ground_state": {"method": "r²SCAN", "program": "our DFT code", "energy_above_hull_meV_per_atom": 0, "magnetic_order": "none"}, "run_times": {"this_property": ["Our DFT code, r²SCAN single point with Bader charges (10 atoms, 6×6×6 k-mesh): 12 s on 4 vCPUs (Intel Xeon)."]}}